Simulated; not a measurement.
{"series": "On bare CuO(111), HL hands one L to one Cu atom, while the rest of it bonds to an O atom", "what_changes": "the ligand L", "about": "These values are gathered from the members' own records, and the series may have further members that aren't given here. A pair of members is compared in the methods that have both. The methods disagree on it if two put it in opposite orders, each by more than any stated margin, and it's otherwise too close to tell if one is within that margin. Signs are counted likewise. A percentage is null where the mean size is within the margin. Agreement between methods doesn't show that they're right.", "quantities": [{"quantity": "the adsorption energy, in eV", "methods_and_checks": ["A model of a step in thermal atomic layer etching. Materials and reagents are varied systematically, so this pair needn't be a known or workable etch. A star marks what is bound to the surface. Each gas is the one written molecule, though some would condense or form dimers, as those of Al and Ga do strongly. Plane-wave PAW DFT on slabs in the DFT code, with no zero-point terms. A learned potential proposed the structures, r²SCAN+rVV10 converged them, and any other method is a single point on those. This sort of step hasn't been checked against measurements on surfaces. RPBE has no dispersion term, so can put a state that dispersion binds, as it does a large adsorbed molecule, far too high. The methods' agreement is therefore also counted without it. A search with twice the effort and another seed led DFT to a highest saddle or a product over 0.1 eV lower in 8 of 28 repeated cases (by up to 1.19 eV), and to another sort of outcome in 3. On bare oxides alone, it found a lower one in 4 of 7."], "members": [{"member": "acac", "note": "O* + Hacac → O–H* + acac*. acac is acetylacetonate. RPBE and rev-vdW-DF2 are less sure here. Its own record lists a doubt.", "r²SCAN+rVV10": -1.34, "HSE06-D3(BJ)": -1.17, "rev-vdW-DF2": -0.82, "RPBE": 0.6}, {"member": "hfac", "note": "O* + Hhfac → O–H* + hfac*. hfac is hexafluoroacetylacetonate. RPBE and rev-vdW-DF2 are less sure here. Its own record lists a doubt.", "r²SCAN+rVV10": -1.19, "HSE06-D3(BJ)": -0.88, "rev-vdW-DF2": -0.62, "RPBE": 0.82}], "agreement": {"margin": 0.03, "all methods but RPBE": {"on_each_member's_sign": {"agree": 2, "disagree": 0}, "on_each_pair's_order": {"agree": 1, "disagree": 0}}, "all methods": {"on_each_member's_sign": {"agree": 0, "disagree": 2}, "on_each_pair's_order": {"agree": 1, "disagree": 0}}, "HSE06-D3(BJ) against r²SCAN+rVV10": {"on_each_member's_sign": {"agree": 2, "disagree": 0}, "on_each_pair's_order": {"agree": 1, "disagree": 0}, "mean_difference": 0.24, "mean_absolute_difference_as_percent_of_the_mean_size": 19.0, "mean_absolute_difference_in_changes_between_members_as_percent_of_their_mean_size": 93.3}, "rev-vdW-DF2 against r²SCAN+rVV10": {"on_each_member's_sign": {"agree": 2, "disagree": 0}, "on_each_pair's_order": {"agree": 1, "disagree": 0}, "mean_difference": 0.545, "mean_absolute_difference_as_percent_of_the_mean_size": 43.1, "mean_absolute_difference_in_changes_between_members_as_percent_of_their_mean_size": 33.3}, "RPBE against r²SCAN+rVV10": {"on_each_member's_sign": {"agree": 0, "disagree": 2}, "on_each_pair's_order": {"agree": 1, "disagree": 0}, "mean_difference": 1.97, "mean_absolute_difference_as_percent_of_the_mean_size": 156.1, "mean_absolute_difference_in_changes_between_members_as_percent_of_their_mean_size": 46.7}}}, {"quantity": "the reaction energy, in eV", "methods_and_checks": ["A model of a step in thermal atomic layer etching. Materials and reagents are varied systematically, so this pair needn't be a known or workable etch. A star marks what is bound to the surface. Each gas is the one written molecule, though some would condense or form dimers, as those of Al and Ga do strongly. Plane-wave PAW DFT on slabs in the DFT code, with no zero-point terms. A learned potential proposed the structures, r²SCAN+rVV10 converged them, and any other method is a single point on those. This sort of step hasn't been checked against measurements on surfaces. RPBE has no dispersion term, so can put a state that dispersion binds, as it does a large adsorbed molecule, far too high. The methods' agreement is therefore also counted without it. A search with twice the effort and another seed led DFT to a highest saddle or a product over 0.1 eV lower in 8 of 28 repeated cases (by up to 1.19 eV), and to another sort of outcome in 3. On bare oxides alone, it found a lower one in 4 of 7."], "members": [{"member": "acac", "note": "O* + Hacac → O–H* + acac*. acac is acetylacetonate. The surface after is in the lowest form that was found with the ligand on that atom, and not the path's own. The surface's own O may have changed sites or bonds in it. Its own record lists a doubt.", "r²SCAN+rVV10": -2.32, "HSE06-D3(BJ)": -2.34}, {"member": "hfac", "note": "O* + Hhfac → O–H* + hfac*. hfac is hexafluoroacetylacetonate. The surface after is in the lowest form that was found with the ligand on that atom, and not the path's own. The surface's own O may have changed sites or bonds in it. Its own record lists a doubt.", "r²SCAN+rVV10": -2.42, "HSE06-D3(BJ)": -2.31}], "agreement": {"margin": 0.03, "HSE06-D3(BJ) against r²SCAN+rVV10": {"on_each_member's_sign": {"agree": 2, "disagree": 0}, "on_each_pair's_order": {"agree": 0, "disagree": 0, "too_close_to_tell": 1}, "mean_difference": 0.045, "mean_absolute_difference_as_percent_of_the_mean_size": 2.7, "mean_absolute_difference_in_changes_between_members_as_percent_of_their_mean_size": 130.0}}}]}